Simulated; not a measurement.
{"material": "P-3m1 TiSe₂(0001) on P4₁2₁2 TeO₂(101)", "family": "metals on semiconductors and insulators", "design": {"substrate": "TeO2", "film": "TiSe2", "fit": 1}, "method": "One abrupt interface between two stoichiometric slabs in vacuum, at 0 K, with the film strained to the substrate. Indices are on the axes of each space group's standard setting. Each crystal was relaxed beforehand in r²SCAN+rVV10 in VASP. The learned potential PET-MAD ranked its faces and endings, and with D3 chose the arrangement, and but for magnetic metals and some other magnets set the film's thinning and inner displacements and each slab's far face, which DFT holds as they are. r²SCAN+rVV10 in our DFT code (PAW, 480 eV, dipole correction) relaxed up to 6 Å on each side of the interface, and the same atoms of each slab alone, for up to three pairs of endings. The values are those of the pair with the highest work of separation less the cost of its two cuts, which is the potential's less what the bare slabs gain in DFT. Band edges are those of the unstrained bulk crystals in HSE06, plus any spin–orbit shift from r²SCAN in VASP, lined up by the atoms' potentials in each slab's middle, and followed to the interface along any field there.", "check_against_measurements": {"summary": "The barriers were compared with published measurements on 249 pairs, whatever face was measured and with a pair's two barriers related by its measured gap, and were 0.45 eV off for electrons and 0.53 for holes (root mean square), with the largest misses on wide gaps. Their differences between two substrates under one metal beat predicting none, though for electrons only narrowly without the gaps of over 5 eV, but those between two metals on one substrate didn't: they were 0.44 eV off against 0.38, though 70% of those measured at 0.2 eV or more had the right sign. The works were compared with those of 62 pairs, mostly from liquid drops on ceramics or glass and then raised by 28% (the median by which the solid metals' calculated surface energies exceed their liquids' measured surface tensions), and were 0.76 J/m² too high on average, most of all on nitrides, SiC and diamond, and their differences were worse than predicting none (1.04 against 0.54 J/m²). The dipole is unchecked. Where two metals' barriers were calculated to differ by 0.65 eV or more, the measured difference was typically a third of that, so a ranking of metals is the calculation's, and may not hold in real contacts. The 25 electron barriers that were calculated at 0.6 eV or less, with 1.5 eV or more for holes, were 0.5 eV too low on average. About a fifth of the library was added after this comparison: most of its magnets, ordered alloys and semimetals, every crystal of over 24 atoms, and those with Pr, Nd or a noble gas. Eleven electron barriers with those metals, seven of them Cr's, were then 0.77 eV off, or 0.43 without Cr on BN, which was 2.2 eV too low. Three more were stopped unfinished.", "properties": {"electron barrier": {"bar": "missed, with an error in a change of substrate of 0.63 eV, against a bar of 0.40 and 1.31 for predicting no change", "least_change_taken_as_resolved": "0.65 eV"}, "hole barrier": {"bar": "missed, with an error in a change of substrate of 0.80 eV, against a bar of 0.40 and 1.71 for predicting no change", "least_change_taken_as_resolved": "0.8 eV"}}, "failed": {"a barrier's change between two metals on one substrate": "an error of 0.44 eV, against a bar of 0.40 and 0.38 for predicting no change", "work of separation": "an error in a change of 1.04 J/m², against a bar of 0.45 and 0.54 for predicting no change"}}, "known_limit": "Against measurements of liquid metals on crystals with a gap, this method's works of separation did worse than predicting no change. They are those of ideal, clean faces, and can be many times the measured ones, above all on diamond, SiC and nitrides.", "warnings": ["Nothing tests how far the two crystals would react in time, or whether this interface could be grown. Other faces, endings or oxygen contents can give very different values."], "caution": "Some of these results are doubtful; see the notes after them.", "substrate": {"formula": "TeO2", "space_group": "P4_12_12", "lattice_lengths_A": [4.776, 4.776, 7.6], "face": "(101)", "cells_in_the_ending": 1, "outer_planes_before_relaxing": "TeO₂, TeO at 0.9 Å, O at 1.2 Å, TeO at 1.7 Å", "on_the_relaxed_bare_face": "each element's outermost atom lies at a depth of 0.0 Å for O and 0.1 Å for Te", "hse06_gap_eV": 4.13, "r2scan_rvv10_gap_without_spin_orbit_coupling_eV": 3.46, "spin_orbit_coupling_included": true, "bare_ionisation_energy_eV": 7.07, "bare_electron_affinity_eV": 2.94}, "film": {"formula": "TiSe2", "space_group": "P-3m1", "lattice_lengths_A": [3.546, 3.546, 6.074], "face": "(0001)", "cells_in_the_ending": 1, "outer_planes_before_relaxing": "Se, Ti at 1.5 Å", "on_the_relaxed_bare_face": "each element's outermost atom lies at a depth of 0.0 Å for Se and 1.5 Å for Ti", "note": "The lattice lengths are the unstrained crystal's, and the bare levels the strained film's.", "bare_work_function_eV": 5.46}, "fit": "12 cells of TiSe₂(0001) on 3 of TeO₂(101), with [11-20] along [1-1-1], in 128.6 Å² and 252 atoms; the film is strained by +3.0% and −4.4% in the plane and +1.2% along its normal", "values": {"electron_barrier_eV": 2.5, "hole_barrier_eV": 1.62, "work_of_separation_J_per_m2": 0.26, "shortest_distance_across_A": 3.17, "interface_dipole_eV": 0.01}, "standard_errors": {}, "definitions": {"electron_barrier_eV": "The substrate's conduction edge less the Fermi level.", "hole_barrier_eV": "The Fermi level less the substrate's valence edge.", "work_of_separation_J_per_m2": "The energy to part the interface into two relaxed slabs, with the film still strained.", "shortest_distance_across_A": "The shortest distance between an atom of the substrate and one of the film.", "interface_dipole_eV": "How far joining raises the film's levels against the substrate's, from where a common vacuum level puts them."}, "search": ["the learned potential PET-MAD, with D3's dispersion, relaxed 32 placings, and has a work of separation of 0.31 J/m² for this one", "TeO₂ ends, before relaxing and in one cell of its face, in TeO₂, TeO at 0.9 Å, O at 1.2 Å, TeO at 1.7 Å", "TiSe₂ ends, before relaxing and in one cell of its face, in Se, Ti at 1.5 Å"], "other_endings": [], "bonding": "shortest distance across 3.17 Å (Se–O, the film's atom first); contacts within 1.17 times their covalent radii and 0.7 Å of both atoms' shortest: none", "structure": {"cell_A": [[4.776, 8.976, 0.0], [-9.552, 8.976, 0.0], [0.0, 0.0, 44.8]], "symbols": "Te O O O Te O O Te O O O Te Te O O O Te O O Te O O O Te Te O O O Te O O Te O O O Te Te O O O Te O O Te O O O Te Te O O O Te O O Te O O O Te Te O O O Te O O Te O O O Te Te O O O Te O O Te O O O Te Te O O O Te O O Te O O O Te Te O O O Te O O Te O O O Te Te O O O Te O O Te O O O Te Te O O O Te O O Te O O O Te Te O O O Te O O Te O O O Te Te O O O Te O O Te O O O Te Te O O O Te O O Te O O O Te Te O O O Te O O Te O O O Te Se Ti Se Se Ti Se Se Ti Se Se Ti Se Se Ti Se Se Ti Se Se Ti Se Se Ti Se Se Ti Se Se Ti Se Se Ti Se Se Ti Se Se Ti Se Se Ti Se Se Ti Se Se Ti Se Se Ti Se Se Ti Se Se Ti Se Se Ti Se Se Ti Se Se Ti Se Se Ti Se Se Ti Se", "substrate_atoms": 180, "positions_from_the_learned_potential_A": [[-4.82, 7.47, 7.03], [-4.05, 14.39, 7.17], [-0.91, 9.21, 6.93], [-0.75, 11.95, 7.43], [-2.1, 10.67, 7.76], [-6.18, 6.71, 8.11], [-8.52, 8.15, 8.52], [-4.61, 13.37, 8.66], [-3.21, 12.1, 8.91], [-3.16, 14.55, 9.8], [-1.66, 10.03, 9.5], [-7.28, 7.32, 9.79], [-0.09, 10.37, 10.94], [-4.12, 16.72, 11.1], [-0.65, 12.16, 11.16], [-5.92, 5.8, 11.66], [-2.28, 13.27, 11.96], [-1.23, 9.48, 12.17], [-3.62, 10.84, 12.59], [-4.67, 16.03, 12.79], [-3.54, 14.54, 13.08], [-7.82, 8.14, 13.6], [-1.73, 12.67, 13.67], [-2.5, 9.93, 13.8], [-0.11, 12.93, 15.0], [-4.12, 10.19, 15.13], [-5.43, 5.74, 15.2], [-5.93, 8.32, 15.72], [-7.05, 6.83, 16.01], [-1.23, 12.02, 16.21], [-3.62, 13.38, 16.63], [-4.67, 9.59, 16.83], [-8.32, 8.11, 17.12], [-3.04, 10.68, 17.64], [-6.51, 6.23, 17.71], [-2.5, 12.47, 17.85], [-4.88, 6.49, 19.04], [-4.12, 12.73, 19.18], [-5.43, 8.29, 19.24], [-1.16, 10.86, 19.76], [-2.28, 9.37, 20.05], [-1.23, 14.57, 20.26], [-3.62, 15.92, 20.67], [-4.67, 12.15, 20.91], [-3.54, 10.64, 21.19], [-3.02, 13.23, 21.68], [-6.49, 8.69, 21.73], [-2.49, 15.03, 21.91], [-0.11, 9.12, 23.04], [-4.08, 15.3, 23.3], [-0.76, 10.87, 23.02], [-0.9, 13.34, 23.94], [-2.25, 12.03, 24.18], [-6.09, 8.29, 24.29], [-3.79, 9.72, 24.72], [-4.48, 14.72, 25.08], [-3.22, 13.36, 25.44], [-3.15, 16.09, 25.77], [-1.66, 11.02, 25.66], [-7.17, 8.92, 25.79], [-4.82, 16.44, 7.03], [0.72, 5.41, 7.17], [-5.68, 9.21, 6.93], [-5.52, 11.95, 7.43], [-6.88, 10.67, 7.76], [3.37, 6.71, 8.11], [1.03, 8.15, 8.52], [0.17, 4.39, 8.66], [1.56, 3.12, 8.91], [1.62, 5.57, 9.8], [-6.44, 10.03, 9.5], [2.27, 7.32, 9.79], [-4.87, 10.37, 10.94], [0.66, 7.74, 11.1], [-5.42, 12.16, 11.16], [-5.92, 14.77, 11.66], [-7.05, 13.27, 11.96], [-6.01, 9.48, 12.17], [-8.4, 10.84, 12.59], [0.11, 7.05, 12.79], [1.23, 5.57, 13.08], [1.73, 8.14, 13.6], [-6.51, 12.67, 13.67], [-7.27, 9.93, 13.8], [-4.88, 12.93, 15.0], [-8.9, 10.19, 15.13], [-5.43, 14.72, 15.2], [3.62, 8.32, 15.72], [2.5, 6.83, 16.01], [-6.01, 12.02, 16.21], [1.16, 4.4, 16.63], [0.11, 0.62, 16.83], [1.23, 8.11, 17.12], [-7.82, 10.68, 17.64], [3.04, 6.23, 17.71], [-7.27, 12.47, 17.85], [-4.88, 15.47, 19.04], [0.66, 3.76, 19.18], [4.12, 8.29, 19.24], [-5.93, 10.86, 19.76], [-7.05, 9.37, 20.05], [-6.01, 14.57, 20.26], [1.16, 6.94, 20.67], [0.11, 3.17, 20.91], [-8.31, 10.63, 21.2], [1.75, 4.25, 21.68], [3.05, 8.69, 21.74], [2.29, 6.05, 21.91], [-4.86, 9.13, 23.03], [0.7, 6.35, 23.3], [-5.53, 10.87, 23.03], [-5.66, 13.31, 23.95], [-7.02, 12.01, 24.2], [3.42, 8.3, 24.32], [-8.57, 9.67, 24.76], [0.28, 5.76, 25.07], [1.59, 4.44, 25.42], [1.48, 7.21, 25.8], [-6.44, 10.98, 25.66], [2.32, 8.99, 25.8], [-0.04, 7.47, 7.03], [-4.05, 5.41, 7.17], [3.87, 9.21, 6.93], [-0.75, 2.97, 7.43], [2.68, 10.67, 7.76], [-1.4, 6.71, 8.11], [-3.74, 8.15, 8.52], [-4.61, 4.39, 8.66], [-3.21, 3.12, 8.91], [-3.16, 5.57, 9.8], [3.11, 10.03, 9.5], [-2.5, 7.32, 9.79], [-0.09, 1.4, 10.94], [-4.12, 7.74, 11.1], [-0.65, 3.18, 11.16], [-1.15, 5.8, 11.66], [-2.28, 4.29, 11.96], [3.54, 9.48, 12.17], [1.16, 10.84, 12.59], [-4.67, 7.05, 12.79], [-3.54, 5.57, 13.08], [-3.04, 8.14, 13.6], [-1.73, 3.69, 13.67], [2.28, 9.93, 13.8], [-0.11, 3.95, 15.0], [0.66, 10.19, 15.13], [-0.66, 5.74, 15.2], [-1.16, 8.32, 15.72], [-2.28, 6.83, 16.01], [-1.23, 3.05, 16.21], [-3.62, 4.4, 16.63], [0.11, 9.59, 16.83], [-3.54, 8.11, 17.12], [1.73, 10.68, 17.64], [-1.73, 6.23, 17.71], [-2.5, 3.5, 17.85], [-0.11, 6.49, 19.04], [0.66, 12.73, 19.18], [-0.66, 8.29, 19.24], [-1.16, 1.88, 19.76], [2.5, 9.37, 20.05], [-1.23, 5.59, 20.26], [-3.62, 6.94, 20.67], [0.11, 12.15, 20.91], [1.24, 10.64, 21.19], [-3.03, 4.26, 21.69], [-1.73, 8.69, 21.74], [-2.49, 6.06, 21.91], [-0.11, 0.13, 23.06], [-4.07, 6.37, 23.32], [-0.74, 1.88, 23.05], [-0.87, 4.34, 23.92], [-2.25, 3.06, 24.17], [-1.34, 8.3, 24.31], [0.97, 9.75, 24.71], [-4.48, 5.78, 25.08], [-3.18, 4.45, 25.4], [-3.25, 7.19, 25.84], [-1.69, 2.04, 25.66], [-2.42, 8.98, 25.81], [-8.67, 9.41, 37.87], [3.91, 8.44, 36.34], [-3.82, 16.42, 34.81], [-8.74, 9.46, 31.9], [3.85, 8.46, 30.41], [-3.92, 16.48, 28.84], [-6.68, 6.42, 37.87], [-3.65, 14.42, 36.34], [-1.83, 13.42, 34.81], [-6.75, 6.44, 31.84], [-3.71, 14.41, 30.3], [-1.91, 13.46, 28.75], [0.08, 12.4, 37.87], [-1.66, 11.43, 36.34], [0.16, 10.43, 34.81], [-0.01, 12.44, 31.81], [-1.72, 11.45, 30.25], [0.1, 10.44, 28.75], [2.07, 9.41, 37.87], [0.33, 8.44, 36.34], [2.15, 7.44, 34.81], [1.98, 9.47, 31.88], [0.26, 8.44, 30.36], [2.09, 7.46, 28.87], [-7.08, 12.4, 37.87], [0.72, 2.45, 36.34], [-7.0, 10.43, 34.81], [-7.14, 12.43, 31.87], [0.65, 2.49, 30.35], [-7.1, 10.48, 28.84], [-5.09, 9.41, 37.87], [-6.84, 8.44, 36.34], [-5.01, 7.44, 34.81], [-5.15, 9.45, 31.85], [-6.91, 8.43, 30.35], [-5.11, 7.49, 28.77], [-3.1, 6.42, 37.87], [-4.85, 5.44, 36.34], [-3.02, 4.45, 34.81], [-3.19, 6.45, 31.83], [-4.9, 5.45, 30.28], [-3.09, 4.48, 28.78], [-1.11, 3.43, 37.87], [1.92, 11.43, 36.34], [-1.03, 1.46, 34.81], [-1.21, 3.47, 31.86], [1.84, 11.43, 30.3], [-1.09, 1.47, 28.83], [-5.49, 15.4, 37.87], [2.32, 5.44, 36.34], [-5.41, 13.42, 34.81], [-5.55, 15.4, 31.88], [2.27, 5.46, 30.35], [-5.49, 13.47, 28.77], [-3.5, 12.4, 37.87], [-5.25, 11.43, 36.34], [-3.42, 10.43, 34.81], [-3.55, 12.43, 31.82], [-5.32, 11.44, 30.31], [-3.52, 10.46, 28.75], [-1.51, 9.41, 37.87], [-3.26, 8.44, 36.34], [-1.43, 7.44, 34.81], [-1.6, 9.46, 31.83], [-3.32, 8.45, 30.31], [-1.48, 7.46, 28.8], [0.48, 6.42, 37.87], [-1.27, 5.44, 36.34], [0.56, 4.45, 34.81], [0.4, 6.45, 31.87], [-1.33, 5.44, 30.32], [0.49, 4.48, 28.8]], "relaxed_positions_A": [[-4.82, 7.47, 7.03], [-4.05, 14.39, 7.17], [-0.91, 9.21, 6.93], [-0.75, 11.95, 7.43], [-2.1, 10.67, 7.76], [-6.18, 6.71, 8.11], [-8.52, 8.15, 8.52], [-4.61, 13.37, 8.66], [-3.21, 12.1, 8.91], [-3.16, 14.55, 9.8], [-1.66, 10.03, 9.5], [-7.28, 7.32, 9.79], [-0.09, 10.37, 10.94], [-4.12, 16.72, 11.1], [-0.65, 12.16, 11.16], [-5.92, 5.8, 11.66], [-2.28, 13.27, 11.96], [-1.23, 9.48, 12.17], [-3.62, 10.84, 12.59], [-4.67, 16.03, 12.79], [-3.54, 14.54, 13.08], [-7.82, 8.14, 13.6], [-1.73, 12.67, 13.67], [-2.5, 9.93, 13.8], [-0.11, 12.93, 15.0], [-4.12, 10.19, 15.13], [-5.43, 5.74, 15.2], [-5.93, 8.32, 15.72], [-7.05, 6.83, 16.01], [-1.23, 12.02, 16.21], [-3.62, 13.38, 16.63], [-4.67, 9.59, 16.83], [-8.32, 8.11, 17.12], [-3.04, 10.68, 17.64], [-6.51, 6.23, 17.71], [-2.5, 12.47, 17.85], [-4.88, 6.49, 19.04], [-4.12, 12.73, 19.18], [-5.43, 8.29, 19.24], [-1.16, 10.86, 19.76], [-2.28, 9.37, 20.05], [-1.23, 14.57, 20.26], [-3.62, 15.92, 20.67], [-4.67, 12.14, 20.9], [-3.54, 10.63, 21.19], [-3.03, 13.24, 21.69], [-6.5, 8.7, 21.74], [-2.48, 15.03, 21.89], [-0.11, 9.11, 23.02], [-4.07, 15.32, 23.32], [-0.77, 10.85, 23.04], [-0.88, 13.32, 23.95], [-2.24, 12.02, 24.2], [-6.07, 8.26, 24.29], [-3.78, 9.67, 24.71], [-4.48, 14.71, 25.06], [-3.2, 13.37, 25.43], [-3.16, 16.08, 25.8], [-1.67, 11.02, 25.67], [-7.17, 8.88, 25.76], [-4.82, 16.44, 7.03], [0.72, 5.41, 7.17], [-5.68, 9.21, 6.93], [-5.52, 11.95, 7.43], [-6.88, 10.67, 7.76], [3.37, 6.71, 8.11], [1.03, 8.15, 8.52], [0.17, 4.39, 8.66], [1.56, 3.12, 8.91], [1.62, 5.57, 9.8], [-6.44, 10.03, 9.5], [2.27, 7.32, 9.79], [-4.87, 10.37, 10.94], [0.66, 7.74, 11.1], [-5.42, 12.16, 11.16], [-5.92, 14.77, 11.66], [-7.05, 13.27, 11.96], [-6.01, 9.48, 12.17], [-8.4, 10.84, 12.59], [0.11, 7.05, 12.79], [1.23, 5.57, 13.08], [1.73, 8.14, 13.6], [-6.51, 12.67, 13.67], [-7.27, 9.93, 13.8], [-4.88, 12.93, 15.0], [-8.9, 10.19, 15.13], [-5.43, 14.72, 15.2], [3.62, 8.32, 15.72], [2.5, 6.83, 16.01], [-6.01, 12.02, 16.21], [1.16, 4.4, 16.63], [0.11, 0.62, 16.83], [1.23, 8.11, 17.12], [-7.82, 10.68, 17.64], [3.04, 6.23, 17.71], [-7.27, 12.47, 17.85], [-4.88, 15.47, 19.04], [0.66, 3.76, 19.18], [4.12, 8.29, 19.24], [-5.93, 10.86, 19.76], [-7.05, 9.37, 20.05], [-6.01, 14.57, 20.26], [1.16, 6.94, 20.67], [0.11, 3.16, 20.9], [-8.32, 10.63, 21.19], [1.74, 4.26, 21.7], [3.04, 8.7, 21.74], [2.29, 6.05, 21.89], [-4.87, 9.11, 23.01], [0.7, 6.36, 23.31], [-5.53, 10.85, 23.05], [-5.64, 13.3, 23.95], [-7.0, 12.01, 24.21], [3.45, 8.27, 24.32], [-8.56, 9.63, 24.73], [0.28, 5.74, 25.05], [1.61, 4.45, 25.41], [1.49, 7.2, 25.82], [-6.45, 11.0, 25.68], [2.33, 8.94, 25.77], [-0.04, 7.47, 7.03], [-4.05, 5.41, 7.17], [3.87, 9.21, 6.93], [-0.75, 2.97, 7.43], [2.68, 10.67, 7.76], [-1.4, 6.71, 8.11], [-3.74, 8.15, 8.52], [-4.61, 4.39, 8.66], [-3.21, 3.12, 8.91], [-3.16, 5.57, 9.8], [3.11, 10.03, 9.5], [-2.5, 7.32, 9.79], [-0.09, 1.4, 10.94], [-4.12, 7.74, 11.1], [-0.65, 3.18, 11.16], [-1.15, 5.8, 11.66], [-2.28, 4.29, 11.96], [3.54, 9.48, 12.17], [1.16, 10.84, 12.59], [-4.67, 7.05, 12.79], [-3.54, 5.57, 13.08], [-3.04, 8.14, 13.6], [-1.73, 3.69, 13.67], [2.28, 9.93, 13.8], [-0.11, 3.95, 15.0], [0.66, 10.19, 15.13], [-0.66, 5.74, 15.2], [-1.16, 8.32, 15.72], [-2.28, 6.83, 16.01], [-1.23, 3.05, 16.21], [-3.62, 4.4, 16.63], [0.11, 9.59, 16.83], [-3.54, 8.11, 17.12], [1.73, 10.68, 17.64], [-1.73, 6.23, 17.71], [-2.5, 3.5, 17.85], [-0.11, 6.49, 19.04], [0.66, 12.73, 19.18], [-0.66, 8.29, 19.24], [-1.16, 1.88, 19.76], [2.5, 9.37, 20.05], [-1.23, 5.59, 20.26], [-3.62, 6.94, 20.67], [0.11, 12.14, 20.9], [1.24, 10.64, 21.19], [-3.04, 4.27, 21.7], [-1.74, 8.69, 21.74], [-2.48, 6.05, 21.89], [-0.11, 0.12, 23.04], [-4.06, 6.38, 23.33], [-0.75, 1.86, 23.07], [-0.86, 4.32, 23.93], [-2.24, 3.05, 24.18], [-1.31, 8.27, 24.31], [0.99, 9.7, 24.69], [-4.48, 5.75, 25.06], [-3.17, 4.44, 25.39], [-3.24, 7.17, 25.86], [-1.7, 2.05, 25.67], [-2.41, 8.93, 25.78], [-8.63, 9.38, 38.03], [3.95, 8.4, 36.5], [-3.77, 16.38, 34.97], [-8.73, 9.42, 31.97], [3.86, 8.47, 30.47], [-3.9, 16.46, 28.89], [-6.64, 6.39, 38.03], [-3.61, 14.39, 36.5], [-1.78, 13.39, 34.97], [-6.73, 6.42, 31.9], [-3.72, 14.38, 30.36], [-1.9, 13.43, 28.79], [0.13, 12.37, 38.03], [-1.62, 11.39, 36.5], [0.21, 10.4, 34.97], [0.0, 12.4, 31.86], [-1.7, 11.47, 30.31], [0.13, 10.43, 28.8], [2.12, 9.38, 38.03], [0.37, 8.4, 36.5], [2.2, 7.41, 34.97], [1.99, 9.46, 31.94], [0.25, 8.4, 30.4], [2.11, 7.43, 28.92], [-7.04, 12.37, 38.03], [0.77, 2.42, 36.5], [-6.96, 10.4, 34.97], [-7.13, 12.4, 31.94], [0.67, 2.49, 30.42], [-7.08, 10.47, 28.89], [-5.05, 9.38, 38.03], [-6.79, 8.4, 36.5], [-4.97, 7.41, 34.97], [-5.13, 9.43, 31.9], [-6.93, 8.4, 30.41], [-5.1, 7.45, 28.82], [-3.06, 6.39, 38.03], [-4.8, 5.41, 36.5], [-2.98, 4.41, 34.97], [-3.18, 6.42, 31.88], [-4.88, 5.47, 30.33], [-3.06, 4.46, 28.82], [-1.07, 3.39, 38.03], [1.96, 11.39, 36.5], [-0.99, 1.42, 34.97], [-1.19, 3.45, 31.92], [1.84, 11.4, 30.35], [-1.07, 1.44, 28.89], [-5.44, 15.36, 38.03], [2.36, 5.41, 36.5], [-5.36, 13.39, 34.97], [-5.54, 15.38, 31.95], [2.28, 5.47, 30.42], [-5.48, 13.45, 28.84], [-3.45, 12.37, 38.03], [-5.2, 11.39, 36.5], [-3.38, 10.4, 34.97], [-3.53, 12.41, 31.88], [-5.33, 11.4, 30.38], [-3.51, 10.44, 28.81], [-1.46, 9.38, 38.03], [-3.21, 8.4, 36.5], [-1.38, 7.41, 34.97], [-1.59, 9.43, 31.88], [-3.3, 8.47, 30.35], [-1.46, 7.44, 28.85], [0.53, 6.39, 38.03], [-1.22, 5.41, 36.5], [0.6, 4.41, 34.97], [0.41, 6.44, 31.93], [-1.34, 5.4, 30.38], [0.51, 4.44, 28.86]], "largest_force_eV_per_A": 0.047}, "notes_on_the_results": {"warnings": ["TiSe₂ has few states at its Fermi level, which its faces, strain or doping can therefore move, and it's calculated without spin–orbit coupling."]}, "run_times": ["structure search with the learned potential PET-MAD and D3 (252 atoms): 1,103 s on 16 vCPUs (AMD EPYC).", "r²SCAN+rVV10 potentials and edges of a bulk crystal in our DFT code (12 atoms): 5 s on 16 vCPUs (AMD EPYC).", "HSE06 band edges of a bulk crystal in our DFT code (12 atoms): 10 s on 16 vCPUs (AMD EPYC).", "r²SCAN+rVV10 relaxation of a slab in our DFT code, 3 runs (72 to 252 atoms): 146 to 1,452 s each on 16 vCPUs (AMD EPYC, Intel Xeon).", "r²SCAN+rVV10 single point of a slab in our DFT code (252 atoms): 611 s on 60 vCPUs (AMD EPYC).", "r²SCAN+rVV10 single point of a slab in our DFT code, 2 runs (72 to 180 atoms): 103 to 438 s each on 16 vCPUs (AMD EPYC)."]}